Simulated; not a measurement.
{"property": "nucleation of a metal on a surface: a small cluster, flat against heaped", "metal": "Al", "atoms": 2, "substrate": "bare rutile TiO₂(110)", "series": ["Al clusters on bare rutile TiO₂(110), by the number of atoms", "Clusters of 2 atoms on bare rutile TiO₂(110), by the metal", "Clusters of 2 Al atoms, by the substrate"], "slab": "The slab was cut from the bulk crystal, with 3 trilayers, of which the lowest is held. Its back has split water, which stands in for the crystal below. Its cell has 126 atoms. Binding on this face swings with the number of layers. The slab's highest filled level lies in its lower half, about 0.3 eV inside the upper half's gap.", "method": "Plane-wave PAW DFT, with a dipole correction, a 2×2 k-mesh and 0.03 eV of Gaussian smearing, from which the energies are extrapolated to none. r²SCAN+rVV10 (cutoff 570 eV) chose the structures. PBEsol (510 eV) and rev-vdW-DF2 (510 eV) relaxed those again wherever they give a value, with no wider search. All are on r²SCAN+rVV10's lattice. HSE06+D3(BJ) (510 eV) gives single points on r²SCAN+rVV10's structures. In the DFT code each final energy had a search for lower electronic states with collinear spins, which doesn't try every magnetic order. There is no spin–orbit, zero-point or thermal term, and no vibrations were calculated. The free atom is in each method's lowest state, which needn't be the real atom's.", "search": "The learned potentials PET-MAD-S v1.6.0 and PET-OMat-S v1.0.0 (with D3) and a third one relaxed 406 random, grown and altered starts, some of them as deep as the lone adatom, and any that split or came within 4.3 Å of its periodic image was dropped. r²SCAN+rVV10 at 450 eV on a 1×1 k-mesh shifted off Γ began to relax 25 of their low structures, and went on with 12, of which 6 had the full settings. A potential also chose some of the relaxations' steps, but every structure here ends on DFT's own forces (at most 0.06 eV/Å, or 0.08 in the other relaxed methods). The lone adatom was relaxed from a structure that another search had found.", "definitions": "A cluster is heaped if an atom sits on top of others, or stands over 1.2 Å above one and clearly further from the slab, so an upright one counts. Any other is called flat, and can be tilted, puckered or even three-dimensional. Either may be a saddle. One under which a bond of the slab has parted counts apart, as reacted. Reactions, alloying and defects weren't searched for. But for their difference, the energies are of the lower of flat and heaped, and a positive binding is a gain.", "known_errors": "This method missed our own marks against measurements. In r²SCAN+rVV10, dimers' binding on metals had a median error of 47% (0.09 eV; always guessing the measured median gives 34%), too strong in 6 of 14, with the right sign in 10 of 11 changes over 0.1 eV. Lone atoms' binding, nearly all on metals, had a median error of 26% (0.53 eV; always guessing the measured median gives 15%), too strong in 21 of 26, with the right sign in 48 of 62 changes over 0.1 eV. Whether the flat cluster of six is the lower gave the observed wetting in 50 of 59 pairs, and wrongly said 'wets' in 9 and 'does not wet' in 0, while guessing that metals alone are wetted gets 50. No nitride, silica or passivated face was among these. A search of twice the effort from another seed, on 25 random pairs of this sort, ended over 0.1 eV lower for 8 of 129 structures and as much higher for 1 (by at most 1.2 eV, or 11% of that one's binding against free atoms). It found 6 forms that the first hadn't, and missed 3. With a denser mesh (and a metal one layer thicker) or a wider sheet, the binding per atom of 12 clusters of four against free atoms moved by at most 0.09 eV (2%). Heaped less flat moved by at most 0.11 eV (10% of its mean size), but for one case whose new search missed the lowest heap, by 2.0 eV.", "doubts": ["Some of these results are doubtful; see the notes after them."], "energies_eV": {"heaped less flat, for the whole cluster (positive if flat is lower)": {"r²SCAN+rVV10": 3.92, "PBEsol": 3.87, "rev-vdW-DF2": 3.12, "HSE06+D3(BJ)": 4.64}, "binding per atom, against lone adatoms": {"r²SCAN+rVV10": -0.04, "PBEsol": -0.16, "rev-vdW-DF2": -0.14, "HSE06+D3(BJ)": 0.41}, "binding of the last atom, against a lone adatom": {"r²SCAN+rVV10": -0.08, "PBEsol": -0.32, "rev-vdW-DF2": -0.28, "HSE06+D3(BJ)": 0.83}, "energy per atom over the bulk metal": {"r²SCAN+rVV10": -1.26, "PBEsol": -1.23, "rev-vdW-DF2": -1.18}, "binding per atom, against free atoms": {"r²SCAN+rVV10": 5.0, "PBEsol": 5.04, "rev-vdW-DF2": 4.52, "HSE06+D3(BJ)": 5.18}}, "agreement_on_the_sign": {"heaped less flat, for the whole cluster (positive if flat is lower)": "all 4 methods agree", "binding per atom, against lone adatoms": "the methods disagree"}, "reacted_over_the_lowest_intact_in_r²SCAN+rVV10_eV": 0.97, "structures_in_r²SCAN+rVV10": {"surface_cell_ang": [[10.97, 0.0], [3.31, 10.46]], "flat": {"shape": "a line", "raised_atoms": 0, "distances_between_neighbours_ang": [2.97], "each_atom's_nearest_in_the_slab_ang": ["O 1.79, O 1.82, O 1.83, O 1.88, O 1.99", "O 1.79, O 1.82, O 1.83, O 1.87, O 1.99"], "heights_over_the_clean_slab's_highest_atom_but_H_ang": [-2.77, -2.78], "largest_move_of_a_slab_atom_but_H_ang": 0.41, "bader_charge_e": 5.15, "atoms'_Hirshfeld_moments_muB": [0.0, 0.0], "moment_of_the_cell_muB": 4.0, "work_function_eV": 4.86, "binding_within_the_cluster_lifted_off_and_frozen_eV": 1.55, "binding_of_that_frozen_cluster_to_the_slab_eV": 8.45, "distance_to_its_periodic_image_ang": 8.7, "atoms_from_its_middle_ang": ["Al -1.20 -0.88 0.00", "Al 1.20 0.88 0.00"], "nearest_slab_atoms_ang": ["O 1.06 1.05 -1.78", "O -1.32 -0.67 -1.77", "O -2.96 -0.58 0.36", "O 1.47 2.65 0.34", "O 1.50 0.42 1.74", "O -0.83 -1.29 1.75", "O -0.66 0.91 0.22", "O -1.31 -2.83 -0.37", "O 3.10 0.39 -0.37", "O 0.86 -1.19 -0.31", "Ti -2.17 0.39 2.10", "Ti 0.32 2.21 2.09", "Ti -0.09 -2.38 -1.96", "Ti 2.39 -0.56 -1.98", "Ti -1.34 -3.31 1.45", "Ti 3.60 0.30 1.45", "Ti -3.39 -0.48 -1.81", "Ti 1.52 3.11 -1.78", "Ti 1.17 -1.58 1.50", "Ti -0.97 1.36 -1.88", "O -2.83 1.40 -1.69", "O -0.46 3.14 -1.69", "O -3.69 -2.36 -1.74", "O 3.41 2.79 -1.71"]}, "heaped": {"shape": "a line", "raised_atoms": 1, "distances_between_neighbours_ang": [2.77], "each_atom's_nearest_in_the_slab_ang": ["O 3.96", "O 1.82, O 1.82, O 1.87"], "heights_over_the_clean_slab's_highest_atom_but_H_ang": [3.25, 0.72], "largest_move_of_a_slab_atom_but_H_ang": 0.52, "bader_charge_e": 1.83, "atoms'_Hirshfeld_moments_muB": [0.0, 0.0], "moment_of_the_cell_muB": -1.0, "work_function_eV": 4.27, "binding_within_the_cluster_lifted_off_and_frozen_eV": 1.63, "binding_of_that_frozen_cluster_to_the_slab_eV": 4.45, "distance_to_its_periodic_image_ang": 10.4, "atoms_from_its_middle_ang": ["Al 0.47 -0.31 1.26", "Al -0.47 0.31 -1.26"], "nearest_slab_atoms_ang": ["O 0.00 1.90 -1.99", "O -2.14 0.33 -1.99", "O 0.12 -0.51 -2.84", "Ti -1.26 1.38 -3.52"]}, "reacted": {"shape": "a line", "distances_between_neighbours_ang": [2.5], "each_atom's_nearest_in_the_slab_ang": ["O 1.77, O 1.88, O 1.89", "O 1.78, O 1.81, O 1.81"], "heights_over_the_clean_slab's_highest_atom_but_H_ang": [0.05, -0.03], "slab_bonds_parted": {"O–Ti": 2}, "largest_move_of_a_slab_atom_but_H_ang": 2.11, "atoms'_Hirshfeld_moments_muB": [0.0, 0.0], "moment_of_the_cell_muB": 3.1, "work_function_eV": 4.55, "distance_to_its_periodic_image_ang": 9.7, "atoms_from_its_middle_ang": ["Al 0.74 -1.01 0.04", "Al -0.74 1.01 -0.04"], "nearest_slab_atoms_ang": ["O 1.79 -2.44 0.11", "O -1.79 2.45 0.01", "O -2.03 0.12 -0.94", "O 0.52 1.97 -0.93", "O -0.32 -1.86 -1.26", "O 1.88 -0.24 -1.25", "Ti 0.87 -1.19 -2.77", "Ti -3.22 1.79 -1.19", "Ti -0.70 3.62 -1.18", "Ti 0.75 -3.70 -1.05", "Ti 3.31 -1.79 -1.06", "O -1.95 2.68 -2.56", "O 2.00 -2.72 -2.49"]}}, "states_in_HSE06+D3(BJ)": {"flat": {"moment_of_the_cell_muB": 4.0, "highest_filled_and_lowest_empty_level_on_the_mesh_from_the_vacuum_eV": [-4.9, -4.44]}, "heaped": {"moment_of_the_cell_muB": -2.0, "work_function_eV": 4.11}, "clean slab": {"band_edges_from_the_vacuum_on_a_2x2_mesh_through_Gamma_eV": [-8.27, -4.88]}, "D3's_part_of_heaped_less_flat_which_can_jump_with_coordination_eV": 0.54}, "lone_adatom": {"binding_against_the_free_atom_eV": {"r²SCAN+rVV10": 5.04, "PBEsol": 5.2, "rev-vdW-DF2": 4.66, "HSE06+D3(BJ)": 4.77}, "in_r²SCAN+rVV10": {"each_atom's_nearest_in_the_slab_ang": ["O 1.78, O 1.81, O 1.85, O 1.86, O 2.04"], "heights_over_the_clean_slab's_highest_atom_but_H_ang": [-2.83], "largest_move_of_a_slab_atom_but_H_ang": 0.32, "bader_charge_e": 2.58, "atoms'_Hirshfeld_moments_muB": [0.0], "moment_of_the_cell_muB": 2.0, "work_function_eV": 5.0}}, "free_atom's_unpaired_electrons": {"r²SCAN+rVV10": 1.0, "PBEsol": 1.0, "rev-vdW-DF2": 1.0, "HSE06+D3(BJ)": 1.0}, "bulk_metal_cohesive_energy_eV": {"r²SCAN+rVV10": 3.74, "PBEsol": 3.81, "rev-vdW-DF2": 3.35}, "clean_slab_in_r²SCAN+rVV10": {"band_edges_from_the_vacuum_on_a_2x2_mesh_through_Gamma_eV": [-7.53, -5.3]}, "notes_on_the_results": {"doubts": ["The lone adatom lies 2.8 Å below the slab's highest atom but H, and so in the surface or a hollow of it.", "An atom of the flat cluster lies 2.8 Å below the slab's highest atom but H, and so in the surface or a hollow of it.", "The cluster that the energies use lies wholly beneath the slab's top layer, so they say nothing of how the metal binds to this surface or wets it.", "The flat cluster lies down in the surface or beneath it, and the heaped one higher, so heaped less flat compares two places, and isn't a preference of shape.", "The lone adatom is only metastable. A separate search found one that stretches or opens a bond of the surface, and is more strongly bound by 0.28 eV in r²SCAN+rVV10 (5% of its binding).", "The program questioned the state or energy of the lone adatom in PBEsol (unconfirmed_state), the lone adatom in rev-vdW-DF2 (unconfirmed_state), the lone adatom in HSE06+D3(BJ) (unconfirmed_state) and the heaped cluster in HSE06+D3(BJ) (changed_filling, excitonic_instability)."]}, "run_times": ["relaxations with a learned potential, and not DFT, 6 runs (127 to 128 atoms): 1 to 20 s each on one shared H100.", "search for a cluster's structures on the learned potential PET-MAD-S v1.6.0, 2 runs (127 to 128 atoms): 301 to 1,132 s each on 8 vCPUs (AMD EPYC, Intel Xeon).", "search for a cluster's structures on the learned potential PET-OMat-S v1.0.0, 2 runs (127 to 128 atoms): 257 to 741 s each on 8 vCPUs (AMD EPYC, Intel Xeon).", "r²SCAN+rVV10 points of a first look at a cluster, in the DFT code, 13 runs (127 to 128 atoms): 226 to 1,192 s each on 8 vCPUs (AMD EPYC, AMD EPYC 9755, Intel Xeon).", "r²SCAN+rVV10 points of a first look at a cluster (first steps chosen on PET-MAD-S v1.6.0, corrected to them), in the DFT code, 5 runs (127 to 128 atoms): 198 to 639 s each on 8 vCPUs (AMD EPYC, Intel Xeon).", "r²SCAN+rVV10 points of a first look at a cluster (first steps chosen on PET-OMat-S v1.0.0, corrected to them), in the DFT code, 7 runs (127 to 128 atoms): 245 to 916 s each on 8 vCPUs (AMD EPYC, AMD EPYC 9755, Intel Xeon).", "r²SCAN+rVV10 points that relax a cluster (first steps chosen on PET-MAD-S v1.6.0, corrected to them), in the DFT code, 2 runs (128 atoms): 987 to 1,216 s each on 8 vCPUs (Intel Xeon).", "r²SCAN+rVV10 points that relax a cluster (first steps chosen on PET-OMat-S v1.0.0, corrected to them), in the DFT code, 4 runs (127 to 128 atoms): 445 to 2,280 s each on 8 vCPUs (AMD EPYC, Intel Xeon).", "r²SCAN+rVV10 points that relax a cluster, in the DFT code, 2 runs (128 atoms): 771 to 3,348 s each on 8 vCPUs (AMD EPYC, Intel Xeon).", "r²SCAN+rVV10 points that relax a cluster, with the search for lower states (first steps chosen on PET-OMat-S v1.0.0, corrected to them), in the DFT code, 3 runs (127 to 128 atoms): 1,622 to 3,885 s each on 16 vCPUs (AMD EPYC, Intel Xeon).", "r²SCAN+rVV10 points that relax a cluster, with the search for lower states (first steps chosen on PET-MAD-S v1.6.0, corrected to them), in the DFT code (128 atoms): 6,134 s on 16 vCPUs (Intel Xeon).", "r²SCAN+rVV10 points that relax a cluster, with the search for lower states, in the DFT code (128 atoms): 1,903 s on 16 vCPUs (AMD EPYC).", "search for a cluster's structures at the lone adatom's depth, on the learned potential PET-MAD-S v1.6.0, 2 runs (128 atoms): 88 to 176 s each on 16 vCPUs (AMD EPYC, Intel Xeon).", "search for a cluster's structures at the lone adatom's depth, on the learned potential PET-OMat-S v1.0.0, 2 runs (128 atoms): 83 to 152 s each on 16 vCPUs (AMD EPYC, Intel Xeon).", "r²SCAN+rVV10 points of a first look at a cluster (first steps chosen on PET-MAD-S v1.6.0, corrected to them), in the DFT code, 4 runs (128 atoms): 25 to 32 s each on one H100.", "r²SCAN+rVV10 points of a first look at a cluster (first steps chosen on PET-OMat-S v1.0.0, corrected to them), in the DFT code, 3 runs (128 atoms): 21 to 24 s each on one H100.", "r²SCAN+rVV10 points that relax a cluster (first steps chosen on PET-MAD-S v1.6.0, corrected to them), in the DFT code, 4 runs (128 atoms): 40 to 88 s each on one H100.", "r²SCAN+rVV10 points that relax a cluster (first steps chosen on PET-OMat-S v1.0.0, corrected to them), in the DFT code (128 atoms): 39 s on one H100.", "r²SCAN+rVV10 points that relax a cluster, with the search for lower states (first steps chosen on PET-MAD-S v1.6.0, corrected to them), in the DFT code (128 atoms): 136 s on one H100.", "r²SCAN+rVV10 points that relax a cluster, with the search for lower states (first steps chosen on PET-OMat-S v1.0.0, corrected to them), in the DFT code (128 atoms): 59 s on one H100.", "PBEsol points that relax a cluster, with the search for lower states (first steps chosen on PET-MAD-S v1.6.0, corrected to them), in the DFT code (128 atoms): 74 s on one H100.", "rev-vdW-DF2 points that relax a cluster, with the search for lower states (first steps chosen on PET-MAD-S v1.6.0, corrected to them), in the DFT code (128 atoms): 66 s on one H100.", "HSE06+D3(BJ) single point of a cluster on its slab, with the search for lower states, in the DFT code, 4 runs (127 to 128 atoms): 105 to 520 s each on one H100.", "r²SCAN+rVV10 single points of a cluster lifted off its slab, with the search for lower states, in the DFT code (2 atoms): 14 s on one H100.", "PBEsol points that relax a cluster, with the search for lower states (first steps chosen on PET-OMat-S v1.0.0, corrected to them), in the DFT code, 2 runs (127 to 128 atoms): 849 to 1,036 s each on 16 vCPUs (AMD EPYC, Intel Xeon).", "rev-vdW-DF2 points that relax a cluster, with the search for lower states (first steps chosen on PET-OMat-S v1.0.0, corrected to them), in the DFT code, 2 runs (127 to 128 atoms): 702 to 852 s each on 16 vCPUs (AMD EPYC, Intel Xeon).", "r²SCAN+rVV10 single points of a cluster lifted off its slab, with the search for lower states, in the DFT code (2 atoms): 139 s on 8 vCPUs (AMD EPYC).", "r²SCAN+rVV10 relaxation of a clean slab (126 atoms): 274 s on 16 vCPUs (AMD EPYC).", "test of whether clusters break a slab's bonds, on the learned potential PET-MAD-S v1.6.0 (130 atoms): 436 s on 4 vCPUs (AMD EPYC).", "test of whether clusters break a slab's bonds, on the learned potential PET-OMat-S v1.0.0 (130 atoms): 358 s on 4 vCPUs (AMD EPYC).", "drawing of a cluster's random starts, 14 runs (127 to 132 atoms): 3 to 5 s each on 4 vCPUs (AMD EPYC, Intel Xeon).", "PBEsol relaxation of a clean slab, 2 runs (126 atoms): 44 to 120 s each on 16 vCPUs (AMD EPYC).", "rev-vdW-DF2 relaxation of a clean slab, 2 runs (126 atoms): 45 to 141 s each on 16 vCPUs (AMD EPYC).", "r²SCAN+rVV10 points that relax a cluster, with the search for lower states, in the DFT code (127 atoms): 34 s on one H100.", "PBEsol points that relax a cluster, with the search for lower states, in the DFT code (127 atoms): 103 s on one H100.", "rev-vdW-DF2 points that relax a cluster, with the search for lower states, in the DFT code (127 atoms): 62 s on one H100.", "r²SCAN+rVV10 single point of a clean slab, with the search for lower states, in the DFT code (126 atoms): 204 s on 16 vCPUs (AMD EPYC).", "r²SCAN+rVV10 states of a free atom in the DFT code (1 atoms): 332 s on 8 vCPUs (AMD EPYC).", "r²SCAN+rVV10 relaxation of a bulk metal in the DFT code (1 atoms): 8 s on 8 vCPUs (AMD EPYC).", "r²SCAN+rVV10 single point of a clean slab, for its band edges, in the DFT code (126 atoms): 11 s on one H200.", "PBEsol single point of a clean slab, with the search for lower states, in the DFT code (126 atoms): 107 s on 16 vCPUs (AMD EPYC).", "PBEsol states of a free atom in the DFT code (1 atoms): 78 s on 8 vCPUs (AMD EPYC).", "PBEsol relaxation of a bulk metal in the DFT code (1 atoms): 6 s on 8 vCPUs (AMD EPYC).", "rev-vdW-DF2 single point of a clean slab, with the search for lower states, in the DFT code (126 atoms): 108 s on 16 vCPUs (AMD EPYC).", "rev-vdW-DF2 states of a free atom in the DFT code (1 atoms): 164 s on 8 vCPUs (AMD EPYC).", "rev-vdW-DF2 relaxation of a bulk metal in the DFT code (1 atoms): 9 s on 8 vCPUs (AMD EPYC).", "HSE06+D3(BJ) single point of a clean slab, with the search for lower states, in the DFT code (126 atoms): 60 s on one H200.", "HSE06+D3(BJ) states of a free atom in the DFT code (1 atoms): 80 s on 8 vCPUs (AMD EPYC).", "HSE06+D3(BJ) single point of a clean slab, for its band edges, in the DFT code (126 atoms): 9 s on one H200."]}